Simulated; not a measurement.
{"title": "Ordered monolayers of R–SH (R = 11-aminoundecyl) on bare Cu₂O(111)", "method": "Plane-wave PAW DFT in VASP 6.6.1, at 0 K with no vibrations. rev-vdW-DF2 relaxed the structures, and r²SCAN+rVV10, optB88-vdW and BEEF-vdW are single points on those. The three vdW-DFs use VASP's recommended PAW datasets at 500 eV, and r²SCAN+rVV10 harder ones at 600 eV. The single points have real-space projectors, a dipole correction and on a metal a finer mesh of k-points than the relaxations. Smearing is Gaussian, of 0.15 eV on a metal and otherwise 0.03, and energies are extrapolated to none. At each density, rigid molecules with extended chains were packed from random starts, the learned potential PET-MAD-S with D3 relaxed and varied the best of those, and DFT relaxed the lowest few. The free molecule is the lowest of up to four conformers, with its chain extended. A second search on the potential began from the lowest arrangements of the heads and their protons that it had found with ethyl tails.", "known_errors": "This kind of calculation missed our marks against measured monolayers, each of which was compared at its measured density, or else at the one with the lowest energy per molecule. For 33 layers the change of work function was off by 0.5 to 0.6 eV (69 to 87%, by the functional), mostly too negative, which is about as poor as guessing one value. Only 8 of those were measured from a clean face, and there rev-vdW-DF2 was off by 0.4 eV (56%). The tilts of 22 were off by 23° (109%), mostly too large. The thicknesses of 13 were off by 18%, and the densities of 18 by 19%, both mostly too small. The energies are unchecked. A second, harder search of 55 random layers found a packing over 0.1 eV lower for 3 of them, by up to 0.3 eV (16%). It moved their changes of work function, which depend strongly on the packing, by about 0.14 eV (12%) on average, and by up to 1.6 eV. Finer k-points moved 16 layers' energies by at most 0.02 eV (0.3% on average). The layer is a perfect crystal with at most three molecules in its cell, on a flat face. So small a cell can space the heads unevenly, which overstates a layer's crowding. A real layer has disordered chains, domains and pinholes, and may rebuild the face, as thiolates do on Cu, Ag and Au by binding adatoms. The search started from the stated form of the head, with acidic protons free to move, so another form may be lower. No barrier to forming the layer, or to its falling apart, was calculated. The energies leave out the entropy that a gas loses on binding, and any solvent, so they don't by themselves say which density forms. ", "face": {"name": "bare Cu₂O(111)", "made": "The slab was cut from the bulk crystal, with 4 trilayers, of which the lowest 2 are held. Its back is bare and relaxed. It keeps the lattice constants of r²SCAN+rVV10, and was relaxed again in each layer's own cell.", "reference": "In some cells the clean face takes another form, which in rev-vdW-DF2 lowers its energy by 0.13 eV per nm², and changes its work function by -0.13 eV. The energies and changes of work function all count from that form, whose gain per area and vacuum level are from runs in one such cell.", "caveat": "This is the stoichiometric face, whose singly bonded Cu have sunk sideways, 1.6 Å from their sites, and move easily. A face without them may be more stable, and wasn't tried."}, "molecule": {"formula": "C₁₁H₂₅NS", "smiles": "SCCCCCCCCCCCN", "R": "11-aminoundecyl"}, "equation": "R–SH → RS* + H*", "notation": "* marks what is on the face, and a negative energy is downhill from the clean face and the gas. The H* is on one of the face's anions. A tilt is from the face's normal, and the thickness runs from the clean face's highest atom to each molecule's highest, both other than H, and is averaged over the cell's molecules. The change of work function is that of the vacuum level over the face, against that under the slab. It leaves out band bending.", "layers": [{"molecules_per_nm²": 4.84, "area_per_molecule_Å²": 20.7, "molecules_in_the_cell": 3, "k_points": "2×3", "energy_of_the_equation_per_molecule_eV": {"rev-vdW-DF2": -2.62, "r²SCAN+rVV10": -2.77, "optB88-vdW": -3.06, "BEEF-vdW": -2.17}, "energy_per_area_in_rev-vdW-DF2_eV_per_nm²": -12.7, "change_of_work_function_eV": {"rev-vdW-DF2": -1.52, "r²SCAN+rVV10": -1.55, "optB88-vdW": -1.51, "BEEF-vdW": -1.42}, "tilt_of_each_tail_degrees": [33, 33, 35], "thickness_Å": 14.3, "gauche_bonds_within_the_cell's_tails": 0, "each_molecule's_bonds_to_the_face_Å": ["S–Cu 2.16, S–Cu 2.17", "S–Cu 2.15, S–Cu 2.16", "S–Cu 2.14, S–Cu 2.19"], "packings_relaxed_with_the_potential": 467, "DFT's_other_packings_above_it_eV_per_molecule": [0.04], "doubts": ["Some of these results are doubtful; see the notes after them."], "notes_on_the_results": {"doubts": ["The molecules have pulled 2 Cu a cell out of the face, so they may go on to etch it."]}}, {"molecules_per_nm²": 3.23, "area_per_molecule_Å²": 31.0, "molecules_in_the_cell": 1, "k_points": "3×3", "energy_of_the_equation_per_molecule_eV": {"rev-vdW-DF2": -2.55, "r²SCAN+rVV10": -2.75, "optB88-vdW": -2.95, "BEEF-vdW": -2.23}, "energy_per_area_in_rev-vdW-DF2_eV_per_nm²": -8.2, "change_of_work_function_eV": {"rev-vdW-DF2": -0.99, "r²SCAN+rVV10": -0.98, "optB88-vdW": -0.99, "BEEF-vdW": -0.89}, "tilt_of_each_tail_degrees": [52], "thickness_Å": 10.9, "gauche_bonds_within_the_cell's_tails": 0, "each_molecule's_bonds_to_the_face_Å": ["S–Cu 2.18, S–Cu 2.18"], "packings_relaxed_with_the_potential": 190, "DFT's_other_packings_above_it_eV_per_molecule": [0.0, 0.01], "notes_on_the_results": {"doubts": ["One of the face's Cu has moved by 1.6 Å under the layer, and the values include that change of the face."]}}], "between_the_densities": {"molecules_per_nm²_with_the_lowest_energy_per_molecule": {"rev-vdW-DF2": 4.84, "r²SCAN+rVV10": 4.84, "optB88-vdW": 4.84, "BEEF-vdW": 3.23}, "one_density_is_within_0.05_eV_of_the_lowest_in_every_method": false, "energy_of_each_added_molecule_eV": {"from 3.23 to 4.84 per nm²": {"rev-vdW-DF2": -2.8, "r²SCAN+rVV10": -2.8, "optB88-vdW": -3.3, "BEEF-vdW": -2.0}}, "note": "An added molecule's energy is a small difference between two layers, which magnifies their errors several times."}, "structure_of_one_layer": {"molecules_per_nm²": 4.84, "cell_Å": [[0.0, 10.362, 0.0], [-5.982, 0.0, 0.0], [0.0, 0.0, 42.0]], "atoms_Å": ["O -5.47 6.92 1.00 held", "Cu -2.01 4.68 2.22 held", "Cu -0.87 7.84 1.72 held", "Cu -4.03 7.78 1.63 held", "Cu -5.60 5.26 1.69 held", "O -2.49 8.65 2.11 held", "O -3.14 5.58 3.47 held", "Cu -2.94 8.86 3.91 held", "Cu -4.65 6.40 4.16 held", "Cu -1.66 6.41 4.21 held", "Cu -0.22 9.05 4.25 held", "O -0.15 7.29 4.84 held", "O -3.23 9.02 5.77", "Cu -0.26 7.25 6.69", "Cu -4.71 9.87 6.51", "Cu -1.73 9.89 6.47", "Cu -3.25 7.30 6.47", "O -3.23 5.60 7.22", "O -0.38 7.19 8.56", "Cu -3.43 5.29 9.06", "Cu -0.34 9.67 11.05", "Cu -4.70 8.00 9.00", "Cu 1.04 6.52 11.29", "O -2.97 8.69 9.32", "O -2.48 1.74 1.00 held", "Cu -5.00 9.86 2.22 held", "Cu -3.86 2.66 1.72 held", "Cu -1.04 2.60 1.63 held", "Cu -2.60 0.08 1.69 held", "O -5.48 3.47 2.11 held", "O -0.15 0.39 3.47 held", "Cu -5.93 3.68 3.91 held", "Cu -1.66 1.22 4.16 held", "Cu -4.65 1.23 4.21 held", "Cu -3.21 3.87 4.25 held", "O -3.14 2.11 4.84 held", "O -0.25 3.85 5.76", "Cu -3.20 2.04 6.70", "Cu -1.77 4.71 6.44", "Cu -4.70 4.70 6.45", "Cu -0.22 2.12 6.51", "O -0.23 0.36 7.21", "O -3.26 2.00 8.56", "Cu 0.00 11.16 9.02", "Cu -4.82 3.12 8.71", "Cu -1.76 3.12 8.72", "Cu -3.10 10.51 8.82", "O -0.33 4.22 9.19", "S 0.09 11.78 11.10", "C 1.80 11.60 11.80", "C 1.76 11.82 13.31", "C 3.11 11.54 13.97", "C 3.11 11.83 15.48", "C 4.45 11.54 16.14", "C 4.48 11.88 17.64", "C 5.84 11.60 18.29", "C 5.88 11.95 19.78", "C 7.23 11.68 20.43", "C 7.27 12.02 21.92", "C 8.65 11.76 22.55", "N 8.76 12.04 23.99", "H 2.44 12.34 11.30", "H 2.19 10.59 11.56", "H 1.45 12.86 13.51", "H 0.98 11.17 13.76", "H 3.38 10.48 13.80", "H 3.90 12.13 13.48", "H 2.84 12.89 15.64", "H 2.32 11.23 15.97", "H 4.71 10.48 16.00", "H 5.25 12.12 15.63", "H 3.70 11.30 18.16", "H 4.22 12.94 17.78", "H 6.62 12.17 17.76", "H 6.10 10.53 18.16", "H 5.61 13.01 19.92", "H 5.10 11.37 20.32", "H 8.01 12.26 19.90", "H 7.50 10.62 20.29", "H 6.51 11.43 22.46", "H 7.00 13.08 22.07", "H 9.41 12.37 22.03", "H 8.93 10.71 22.39", "H 8.56 13.03 24.18", "H 8.07 11.50 24.51", "S 2.17 4.69 11.10", "C 3.80 4.57 11.94", "C 3.72 4.84 13.44", "C 5.07 4.57 14.11", "C 5.09 4.86 15.61", "C 6.46 4.62 16.24", "C 6.52 4.95 17.73", "C 7.88 4.68 18.37", "C 7.91 5.02 19.86", "C 9.26 4.75 20.54", "C 9.23 5.12 22.03", "C 10.58 4.97 22.75", "N 10.57 5.44 24.14", "H 4.52 5.24 11.45", "H 4.14 3.54 11.75", "H 3.42 5.90 13.60", "H 2.93 4.22 13.90", "H 5.35 3.51 13.94", "H 5.86 5.16 13.60", "H 4.79 5.91 15.79", "H 4.33 4.24 16.12", "H 6.75 3.56 16.09", "H 7.22 5.21 15.70", "H 5.74 4.37 18.27", "H 6.25 6.02 17.88", "H 8.66 5.25 17.84", "H 8.14 3.61 18.23", "H 7.65 6.09 19.99", "H 7.12 4.46 20.39", "H 10.05 5.34 20.03", "H 9.53 3.69 20.41", "H 8.47 4.51 22.55", "H 8.91 6.17 22.14", "H 11.34 5.55 22.18", "H 10.92 3.92 22.73", "H 9.94 6.24 24.24", "H 10.21 4.71 24.76", "S -0.68 7.73 11.88", "C -0.47 8.12 13.68", "C 0.96 8.06 14.18", "C 1.05 8.37 15.67", "C 2.44 8.13 16.27", "C 2.51 8.44 17.76", "C 3.88 8.17 18.39", "C 3.94 8.49 19.88", "C 5.32 8.23 20.49", "C 5.41 8.52 21.98", "C 6.82 8.24 22.53", "C 6.95 8.41 24.04", "N 8.35 8.22 24.46", "H -1.10 7.40 14.23", "H -0.90 9.12 13.84", "H 1.37 7.05 13.98", "H 1.59 8.77 13.60", "H 0.75 9.42 15.85", "H 0.32 7.74 16.22", "H 2.74 7.08 16.10", "H 3.19 8.75 15.73", "H 2.24 9.50 17.92", "H 1.74 7.85 18.29", "H 4.65 8.76 17.85", "H 4.14 7.11 18.23", "H 3.18 7.90 20.42", "H 3.66 9.55 20.04", "H 5.59 7.17 20.31", "H 6.07 8.83 19.94", "H 4.67 7.91 22.53", "H 5.14 9.58 22.17", "H 7.54 8.91 22.02", "H 7.11 7.21 22.27", "H 6.34 7.64 24.54", "H 6.53 9.40 24.34", "H 8.93 9.01 24.14", "H 8.42 8.21 25.48", "H -0.37 5.14 8.83", "H -2.73 8.59 10.27", "H -1.18 7.71 8.83"]}, "run_times": ["rev-vdW-DF2 relaxation of a molecule in VASP, with the learned potential PET-MAD-S choosing the steps, 3 runs (38 atoms): 354 to 620 s each on 32 vCPUs (AMD EPYC, Intel Xeon).", "single points of a molecule in VASP, in rev-vdW-DF2, optB88-vdW, BEEF-vdW (38 atoms): 423 s on 32 vCPUs (AMD EPYC).", "single points of a molecule in VASP, in r²SCAN+rVV10 (38 atoms): 360 s on 32 vCPUs (AMD EPYC).", "search over packings with the learned potential PET-MAD-S and D3, 7 runs (75 to 162 atoms): 656 to 2,654 s each on 32 vCPUs (AMD EPYC).", "rev-vdW-DF2 relaxation in VASP, with the learned potential PET-MAD-S choosing the steps, 5 runs (62 to 162 atoms): 547 to 1,568 s each on 32 vCPUs (AMD EPYC, Intel Xeon).", "rev-vdW-DF2 relaxation in VASP, with the learned potential PET-MAD-S choosing the steps, 4 runs (24 to 48 atoms): 1,128 to 12,854 s each on 16 vCPUs (AMD EPYC, Intel Xeon).", "single points in VASP, in rev-vdW-DF2, optB88-vdW, BEEF-vdW, 2 runs (62 to 162 atoms): 448 to 1,875 s each on 32 vCPUs (AMD EPYC).", "single points in VASP, in r²SCAN+rVV10, 4 runs (24 to 162 atoms): 332 to 1,258 s each on 32 vCPUs (AMD EPYC).", "single points in VASP, in rev-vdW-DF2, with spin, 2 runs (62 to 162 atoms): 500 to 1,466 s each on 32 vCPUs (AMD EPYC).", "single points in VASP, in rev-vdW-DF2, optB88-vdW, BEEF-vdW, 2 runs (24 to 48 atoms): 1,032 to 2,402 s each on 16 vCPUs (AMD EPYC).", "search over packings with the learned potential PET-MAD-S and D3, 7 runs (33 to 62 atoms): 146 to 392 s each on 16 vCPUs (AMD EPYC)."]}